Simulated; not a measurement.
{"series": "Adsorption of the radicals CH3, NH2, OH and F on bare α-Al₂O₃(1-102)", "what_changes": "the element", "about": "These values are gathered from the members' own records, and the series may have further members that aren't given here. A pair of members is compared in the methods that have both. The methods disagree on it if two put it in opposite orders, each by more than any stated margin, and it's otherwise too close to tell if one is within that margin. Signs are counted likewise. A percentage is null where the mean size is within the margin. Agreement between methods doesn't show that they're right.", "quantities": [{"quantity": "adsorption energy, in eV", "methods_and_checks": ["Plane-wave PAW DFT, with one adsorbate in a periodic slab's cell. A learned potential proposed the poses, r²SCAN+rVV10 relaxed the best, and the other functionals took its lowest structure, which they relaxed again on metals and left as it was elsewhere, so another form may be lower in them. Each value is for the lowest structure found in which the adsorbate stays whole, counted from the clean slab and the free adsorbate, and is negative for binding. A member that reacted in every start, or in effect in its lowest structure, is missing. Reactions weren't searched for and no barrier was calculated, so a member with no remark on a lower product may be only metastable too. Members can also differ in their cell, as each one's coverage shows, and unlike surfaces in their slab's thickness and in how fully they're ended."], "members": [{"member": "NH2", "note": "0.8 per nm²; N bonded to the surface's Al at 1.96 Å, hydrogen-bonded; its class is unchecked against measurements", "r²SCAN+rVV10": -1.56, "rev-vdW-DF2": -1.52, "RPBE-D3": -1.4, "HSE06-D3": -1.48, "ωB97M-V": -1.46}, {"member": "OH", "note": "0.8 per nm²; O bonded to the surface's Al at 1.80 Å, hydrogen-bonded; its class is unchecked against measurements; its own record has a doubt", "r²SCAN+rVV10": -1.64, "rev-vdW-DF2": -1.93, "RPBE-D3": -1.74, "HSE06-D3": -1.13}, {"member": "F", "note": "0.8 per nm²; F bonded to the surface's Al at 1.67 Å; its class is unchecked against measurements; its own record has a doubt", "r²SCAN+rVV10": -2.92, "rev-vdW-DF2": -3.24, "RPBE-D3": -2.99, "HSE06-D3": -2.33}], "agreement": {"margin": 0.05, "all methods": {"on_each_member's_sign": {"agree": 3, "disagree": 0}, "on_each_pair's_order": {"agree": 2, "disagree": 1}}, "rev-vdW-DF2 against r²SCAN+rVV10": {"on_each_member's_sign": {"agree": 3, "disagree": 0}, "on_each_pair's_order": {"agree": 3, "disagree": 0}, "mean_difference": -0.19, "mean_absolute_difference_as_percent_of_the_mean_size": 10.6, "mean_absolute_difference_in_changes_between_members_as_percent_of_their_mean_size": 26.5}, "RPBE-D3 against r²SCAN+rVV10": {"on_each_member's_sign": {"agree": 3, "disagree": 0}, "on_each_pair's_order": {"agree": 3, "disagree": 0}, "mean_difference": -0.00333, "mean_absolute_difference_as_percent_of_the_mean_size": 5.4, "mean_absolute_difference_in_changes_between_members_as_percent_of_their_mean_size": 19.1}, "HSE06-D3 against r²SCAN+rVV10": {"on_each_member's_sign": {"agree": 3, "disagree": 0}, "on_each_pair's_order": {"agree": 2, "disagree": 1}, "mean_difference": 0.393, "mean_absolute_difference_as_percent_of_the_mean_size": 19.3, "mean_absolute_difference_in_changes_between_members_as_percent_of_their_mean_size": 37.5}}}]}